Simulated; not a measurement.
{"series": "Ordered monolayers: R = octadecyl; diamond(111), with one H on each top C atom; 4.56 molecules per nm²", "what_changes": "the head", "about": "These values are gathered from the members' own records, and the series may have further members that aren't given here. A pair of members is compared in the methods that have both. The methods disagree on it if two put it in opposite orders, each by more than any stated margin, and it's otherwise too close to tell if one is within that margin. Signs are counted likewise. A percentage is null where the mean size is within the margin. Agreement between methods doesn't show that they're right.", "quantities": [{"quantity": "the energy of the equation, per molecule, in eV", "methods_and_checks": ["Plane-wave PAW DFT in VASP 6.6.1, at 0 K with no vibrations. rev-vdW-DF2 relaxed the structures, and r²SCAN+rVV10, optB88-vdW and BEEF-vdW are single points on those. These calculations missed our marks against measured monolayers, as their changes of work function are off by 69 to 87%, mostly too negative, and their energies are unchecked. A second, harder search of 55 random layers found a packing over 0.1 eV lower for 3 of them, by up to 0.3 eV (16%). It moved their changes of work function, which depend strongly on the packing, by about 0.14 eV (12%) on average, and by up to 1.6 eV."], "members": [{"member": "C–H* + R–CH=CH₂ → C–CH₂CH₂R*", "rev-vdW-DF2": -1.84, "r²SCAN+rVV10": -1.95, "optB88-vdW": -2.47, "BEEF-vdW": -0.99}, {"member": "C–H* + R–C≡CH → C–CH=CHR*", "rev-vdW-DF2": -2.67, "r²SCAN+rVV10": -2.77, "optB88-vdW": -3.29, "BEEF-vdW": -1.95}], "agreement": {"margin": 0.1, "all methods": {"on_each_member's_sign": {"agree": 2, "disagree": 0}, "on_each_pair's_order": {"agree": 1, "disagree": 0}}, "r²SCAN+rVV10 against rev-vdW-DF2": {"on_each_member's_sign": {"agree": 2, "disagree": 0}, "on_each_pair's_order": {"agree": 1, "disagree": 0}, "mean_difference": -0.105, "mean_absolute_difference_as_percent_of_the_mean_size": 4.7, "mean_absolute_difference_in_changes_between_members_as_percent_of_their_mean_size": 1.2}, "optB88-vdW against rev-vdW-DF2": {"on_each_member's_sign": {"agree": 2, "disagree": 0}, "on_each_pair's_order": {"agree": 1, "disagree": 0}, "mean_difference": -0.625, "mean_absolute_difference_as_percent_of_the_mean_size": 27.7, "mean_absolute_difference_in_changes_between_members_as_percent_of_their_mean_size": 1.2}, "BEEF-vdW against rev-vdW-DF2": {"on_each_member's_sign": {"agree": 2, "disagree": 0}, "on_each_pair's_order": {"agree": 1, "disagree": 0}, "mean_difference": 0.785, "mean_absolute_difference_as_percent_of_the_mean_size": 34.8, "mean_absolute_difference_in_changes_between_members_as_percent_of_their_mean_size": 15.7}}}, {"quantity": "the change of work function, in eV", "methods_and_checks": ["Plane-wave PAW DFT in VASP 6.6.1, at 0 K with no vibrations. rev-vdW-DF2 relaxed the structures, and r²SCAN+rVV10, optB88-vdW and BEEF-vdW are single points on those. These calculations missed our marks against measured monolayers, as their changes of work function are off by 69 to 87%, mostly too negative, and their energies are unchecked. A second, harder search of 55 random layers found a packing over 0.1 eV lower for 3 of them, by up to 0.3 eV (16%). It moved their changes of work function, which depend strongly on the packing, by about 0.14 eV (12%) on average, and by up to 1.6 eV."], "members": [{"member": "C–H* + R–CH=CH₂ → C–CH₂CH₂R*", "rev-vdW-DF2": -0.45, "r²SCAN+rVV10": -0.4, "optB88-vdW": -0.42, "BEEF-vdW": -0.42}, {"member": "C–H* + R–C≡CH → C–CH=CHR*", "rev-vdW-DF2": -0.51, "r²SCAN+rVV10": -0.46, "optB88-vdW": -0.48, "BEEF-vdW": -0.48}], "agreement": {"margin": 0.3, "all methods": {"on_each_member's_sign": {"agree": 2, "disagree": 0}, "on_each_pair's_order": {"agree": 0, "disagree": 0, "too_close_to_tell": 1}}, "r²SCAN+rVV10 against rev-vdW-DF2": {"on_each_member's_sign": {"agree": 2, "disagree": 0}, "on_each_pair's_order": {"agree": 0, "disagree": 0, "too_close_to_tell": 1}, "mean_difference": 0.05, "mean_absolute_difference_as_percent_of_the_mean_size": 10.4, "mean_absolute_difference_in_changes_between_members_as_percent_of_their_mean_size": null}, "optB88-vdW against rev-vdW-DF2": {"on_each_member's_sign": {"agree": 2, "disagree": 0}, "on_each_pair's_order": {"agree": 0, "disagree": 0, "too_close_to_tell": 1}, "mean_difference": 0.03, "mean_absolute_difference_as_percent_of_the_mean_size": 6.3, "mean_absolute_difference_in_changes_between_members_as_percent_of_their_mean_size": null}, "BEEF-vdW against rev-vdW-DF2": {"on_each_member's_sign": {"agree": 2, "disagree": 0}, "on_each_pair's_order": {"agree": 0, "disagree": 0, "too_close_to_tell": 1}, "mean_difference": 0.03, "mean_absolute_difference_as_percent_of_the_mean_size": 6.3, "mean_absolute_difference_in_changes_between_members_as_percent_of_their_mean_size": null}}}]}